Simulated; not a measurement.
{"material": "Pm-3m PrCd(100) on I-42m Cu₂HgGeS₄(001)", "family": "metals on semiconductors and insulators", "design": {"substrate": "Cu2HgGeS4", "film": "PrCd", "fit": 1}, "method": "One abrupt interface between two stoichiometric slabs in vacuum, at 0 K, with the film strained to the substrate. Indices are on the axes of each space group's standard setting. Each crystal was relaxed beforehand in r²SCAN+rVV10 in VASP. The learned potential PET-MAD ranked its faces and endings, and with D3 chose the arrangement, and but for magnetic metals and some other magnets set the film's thinning and inner displacements and each slab's far face, which DFT holds as they are. r²SCAN+rVV10 in our DFT code (PAW, 480 eV, dipole correction) relaxed up to 6 Å on each side of the interface, and the same atoms of each slab alone, for up to three pairs of endings. The values are those of the pair with the highest work of separation less the cost of its two cuts, which is the potential's less what the bare slabs gain in DFT. Band edges are those of the unstrained bulk crystals in HSE06, plus any spin–orbit shift from r²SCAN in VASP, lined up by the atoms' potentials in each slab's middle, and followed to the interface along any field there.", "check_against_measurements": {"summary": "The barriers were compared with published measurements on 249 pairs, whatever face was measured and with a pair's two barriers related by its measured gap, and were 0.45 eV off for electrons and 0.53 for holes (root mean square), with the largest misses on wide gaps. Their differences between two substrates under one metal beat predicting none, though for electrons only narrowly without the gaps of over 5 eV, but those between two metals on one substrate didn't: they were 0.44 eV off against 0.38, though 70% of those measured at 0.2 eV or more had the right sign. The works were compared with those of 62 pairs, mostly from liquid drops on ceramics or glass and then raised by 28% (the median by which the solid metals' calculated surface energies exceed their liquids' measured surface tensions), and were 0.76 J/m² too high on average, most of all on nitrides, SiC and diamond, and their differences were worse than predicting none (1.04 against 0.54 J/m²). The dipole is unchecked. Where two metals' barriers were calculated to differ by 0.65 eV or more, the measured difference was typically a third of that, so a ranking of metals is the calculation's, and may not hold in real contacts. The 25 electron barriers that were calculated at 0.6 eV or less, with 1.5 eV or more for holes, were 0.5 eV too low on average. About a fifth of the library was added after this comparison: most of its magnets, ordered alloys and semimetals, every crystal of over 24 atoms, and those with Pr, Nd or a noble gas. Eleven electron barriers with those metals, seven of them Cr's, were then 0.77 eV off, or 0.43 without Cr on BN, which was 2.2 eV too low. Three more were stopped unfinished.", "properties": {"electron barrier": {"bar": "missed, with an error in a change of substrate of 0.63 eV, against a bar of 0.40 and 1.31 for predicting no change", "least_change_taken_as_resolved": "0.65 eV"}, "hole barrier": {"bar": "missed, with an error in a change of substrate of 0.80 eV, against a bar of 0.40 and 1.71 for predicting no change", "least_change_taken_as_resolved": "0.8 eV"}}, "failed": {"a barrier's change between two metals on one substrate": "an error of 0.44 eV, against a bar of 0.40 and 0.38 for predicting no change", "work of separation": "an error in a change of 1.04 J/m², against a bar of 0.45 and 0.54 for predicting no change"}}, "warnings": ["Spin–orbit coupling may close or invert Cu₂HgGeS₄'s gap, which these edges don't allow for, so they may be out by a few tenths of an eV.", "The 4f electrons of Pr are held in the core, as for a trivalent atom, by pslibrary's PAW files with an added f projector that was set by agreement with VASP.", "Nothing tests how far the two crystals would react in time, or whether this interface could be grown. Other faces, endings or oxygen contents can give very different values."], "caution": "Some of these results are doubtful; see the notes after them.", "substrate": {"formula": "Cu2HgGeS4", "space_group": "I-42m", "lattice_lengths_A": [5.491, 5.491, 10.44], "face": "(001)", "cells_in_the_ending": 1, "outer_planes_before_relaxing": "Cu, S₂ at 1.2 Å, HgGe at 2.6 Å (the cut goes through a plane of Cu₂, and leaves it partly filled, with Cu)", "on_the_relaxed_bare_face": "each element's outermost atom lies at a depth of 0.0 Å for Cu, 0.1 Å for S, 1.5 Å for Hg and 1.6 Å for Ge", "hse06_gap_eV": 1.08, "r2scan_rvv10_gap_without_spin_orbit_coupling_eV": 0.31, "spin_orbit_coupling_included": true, "bare_ionisation_energy_eV": 5.49, "bare_electron_affinity_eV": 4.41}, "film": {"formula": "PrCd", "space_group": "Pm-3m", "lattice_lengths_A": [3.85, 3.85, 3.85], "face": "(100)", "cells_in_the_ending": 1, "outer_planes_before_relaxing": "Pr, Cd at 1.9 Å", "on_the_relaxed_bare_face": "each element's outermost atom lies at a depth of 0.0 Å for Pr and 1.7 Å for Cd", "note": "The lattice lengths are the unstrained crystal's, and the bare levels the strained film's.", "bare_work_function_eV": 2.84}, "fit": "2 cells of PrCd(100) on 1 of Cu₂HgGeS₄(001), with [01-1] along [100], in 30.2 Å² and 52 atoms; the film is strained by +0.9% and +0.9% in the plane and −1.7% along its normal", "values": {"electron_barrier_eV": 0.5, "hole_barrier_eV": 0.59, "work_of_separation_J_per_m2": 3.89, "shortest_distance_across_A": 2.85, "interface_dipole_eV": -2.06}, "standard_errors": {"electron_barrier_eV": 0.2, "hole_barrier_eV": 0.2, "interface_dipole_eV": 0.2}, "definitions": {"electron_barrier_eV": "The substrate's conduction edge less the Fermi level.", "hole_barrier_eV": "The Fermi level less the substrate's valence edge.", "work_of_separation_J_per_m2": "The energy to part the interface into two relaxed slabs, with the film still strained.", "shortest_distance_across_A": "The shortest distance between an atom of the substrate and one of the film.", "interface_dipole_eV": "How far joining raises the film's levels against the substrate's, from where a common vacuum level puts them.", "standard_errors": "Rough allowances for tied endings, a field in a slab, charge in r²SCAN's bands or a semimetal's gap on the k-mesh. They aren't statistical, and leave out the method's own error."}, "search": ["the learned potential PET-MAD, with D3's dispersion, relaxed 32 placings of 2 pairs of endings, and has a work of separation of 3.90 J/m² for this one", "Cu₂HgGeS₄ ends, before relaxing and in one cell of its face, in Cu, S₂ at 1.2 Å, HgGe at 2.6 Å (the cut goes through a plane of Cu₂, and leaves it partly filled, with Cu)", "PrCd ends, before relaxing and in one cell of its face, in Pr, Cd at 1.9 Å", "the potential has no spin, and was given La in place of Pr"], "other_endings": [], "bonding": "shortest distance across 2.85 Å (Pr–S, the film's atom first); contacts within 1.17 times their covalent radii and 0.7 Å of both atoms' shortest: Pr–S 26.5 per nm² at 2.85–2.86 Å, Pr–Cu 6.6 per nm² at 2.94–2.97 Å", "structure": {"cell_A": [[5.491, 0.0, 0.0], [0.0, 5.491, 0.0], [0.0, 0.0, 50.4]], "symbols": "Cu S S Hg Ge S S Cu Cu S S Hg Ge S S Cu Cu S S Hg Ge S S Cu Cu S S Hg Ge S S Cu Cu S S Hg Ge S S Cu Cd Pr Cd Pr Cd Pr Cd Pr Cd Pr Cd Pr", "substrate_atoms": 40, "positions_from_the_learned_potential_A": [[0.0, 2.76, 7.04], [3.84, 1.44, 7.17], [1.67, 4.07, 7.17], [5.49, 5.49, 8.51], [2.75, 2.75, 8.64], [1.49, 1.5, 10.03], [4.0, 3.99, 10.03], [2.75, 5.49, 11.2], [0.0, 2.74, 11.22], [1.24, 4.26, 12.41], [4.26, 1.24, 12.41], [2.75, 2.75, 13.82], [0.0, 0.0, 13.82], [4.26, 4.26, 15.23], [1.24, 1.24, 15.23], [0.0, 2.75, 16.43], [2.75, 0.0, 16.43], [3.98, 1.51, 17.63], [1.51, 3.98, 17.63], [0.0, 0.0, 19.04], [2.75, 2.75, 19.04], [1.51, 1.51, 20.45], [3.98, 3.98, 20.45], [2.75, 0.0, 21.65], [0.0, 2.75, 21.65], [1.24, 4.26, 22.85], [4.26, 1.24, 22.85], [2.75, 2.75, 24.26], [0.0, 0.0, 24.26], [4.26, 4.26, 25.67], [1.24, 1.24, 25.67], [5.45, 2.71, 26.86], [2.72, 5.46, 26.86], [3.99, 1.44, 28.07], [1.44, 4.0, 28.07], [0.47, 0.45, 29.73], [2.82, 2.82, 29.37], [3.22, 0.6, 32.6], [0.56, 3.26, 32.59], [1.84, 1.88, 31.21], [0.51, 3.3, 43.36], [0.51, 0.56, 41.52], [0.51, 3.31, 39.54], [0.5, 0.55, 37.56], [0.56, 3.27, 35.71], [0.46, 0.5, 33.39], [3.26, 0.56, 43.36], [3.26, 3.3, 41.52], [3.26, 0.57, 39.54], [3.27, 3.32, 37.55], [3.22, 0.6, 35.71], [3.3, 3.34, 33.36]], "relaxed_positions_A": [[0.0, 2.76, 7.04], [3.84, 1.44, 7.17], [1.67, 4.07, 7.17], [5.49, 5.49, 8.51], [2.75, 2.75, 8.64], [1.49, 1.5, 10.03], [4.0, 3.99, 10.03], [2.75, 5.49, 11.2], [0.0, 2.74, 11.22], [1.24, 4.26, 12.41], [4.26, 1.24, 12.41], [2.75, 2.75, 13.82], [0.0, 0.0, 13.82], [4.26, 4.26, 15.23], [1.24, 1.24, 15.23], [0.0, 2.75, 16.43], [2.75, 0.0, 16.43], [3.98, 1.51, 17.63], [1.51, 3.98, 17.63], [0.0, 0.0, 19.04], [2.75, 2.75, 19.04], [1.51, 1.51, 20.45], [3.98, 3.98, 20.45], [2.75, 0.0, 21.65], [0.0, 2.75, 21.65], [1.24, 4.26, 22.85], [4.26, 1.24, 22.85], [2.75, 2.75, 24.26], [0.0, 0.0, 24.26], [4.26, 4.26, 25.67], [1.24, 1.24, 25.67], [5.45, 2.74, 26.87], [2.74, 5.46, 26.88], [4.01, 1.45, 28.07], [1.45, 4.02, 28.07], [0.45, 0.44, 29.81], [2.75, 2.76, 29.37], [3.22, 0.57, 32.67], [0.54, 3.25, 32.66], [1.86, 1.9, 31.27], [0.51, 3.28, 43.19], [0.5, 0.53, 41.34], [0.5, 3.29, 39.37], [0.49, 0.53, 37.47], [0.54, 3.25, 35.66], [0.46, 0.5, 33.44], [3.25, 0.53, 43.19], [3.25, 3.28, 41.34], [3.25, 0.54, 39.37], [3.26, 3.3, 37.47], [3.21, 0.58, 35.66], [3.28, 3.31, 33.47]], "largest_force_eV_per_A": 0.032}, "notes_on_the_results": {"known_limit": "Against measurements of liquid metals on crystals with a gap, this method's works of separation did worse than predicting no change. They are those of ideal, clean faces, and can be many times the measured ones, above all on diamond, SiC and nitrides. Our DFT code often warns that a k-mesh, which is shifted off Γ, lacks the crystal's symmetry. For 107 bulk crystals with that warning, the HSE06 gaps were within 0.1 eV of VASP's. Its effect on the slabs is untested. ", "warnings": ["Cu₂HgGeS₄'s bare levels, and so the dipole, are those of its partly filled plane, and may be far from a real surface's. So may the line-up, where the crystals hardly bond.", "The Fermi level has reached r²SCAN's own valence band, whose carriers hold it back, so the barriers are less sure. The edges are read just behind the relaxed atoms.", "The joined cell has rearranged, moving an atom of S in Cu₂HgGeS₄ by 2.8 Å, and another search could end elsewhere.", "The crystals have begun to react or mix, and the values include that. These atoms have lost at least half of their shortest bonds to their own crystal, and are bonded to the other: 1 Hg of Cu₂HgGeS₄ (from S to Pr) and 2 S of Cu₂HgGeS₄ (from Hg to Pr)."]}, "run_times": ["structure search with the learned potential PET-MAD and D3 (52 atoms): 109 s on 16 vCPUs (Intel Xeon).", "r²SCAN+rVV10 potentials and edges of a bulk crystal in our DFT code (8 atoms): 6 s on 16 vCPUs (AMD EPYC).", "HSE06 band edges of a bulk crystal in our DFT code (8 atoms): 14 s on 16 vCPUs (AMD EPYC).", "r²SCAN+rVV10 relaxation of a slab in our DFT code, 2 runs (40 to 52 atoms): 87 to 134 s each on 16 vCPUs (AMD EPYC, Intel Xeon).", "r²SCAN+rVV10 single point of a slab in our DFT code, 2 runs (40 to 52 atoms): 36 to 138 s each on 16 vCPUs (AMD EPYC).", "r²SCAN+rVV10 relaxation of a slab in our DFT code (12 atoms): 45 s on 16 vCPUs (AMD EPYC).", "r²SCAN+rVV10 single point of a slab in our DFT code (12 atoms): 45 s on 16 vCPUs (Intel Xeon)."]}